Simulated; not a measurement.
{"property": "nucleation of a metal on a surface: a small cluster, flat against heaped", "metal": "Mg", "atoms": 2, "substrate": "hydroxylated α-Al₂O₃(0001), with 15.3 bridging OH per nm²", "series": ["Mg clusters on hydroxylated α-Al₂O₃(0001), with 15.3 bridging OH per nm², by the number of atoms", "Clusters of 2 atoms on hydroxylated α-Al₂O₃(0001), with 15.3 bridging OH per nm², by the metal", "Clusters of 2 Mg atoms, by the substrate"], "slab": "The slab was cut from the bulk crystal, with 4 Al–O₃–Al layers, of which the lowest is held. Each outer Al was replaced by three H. Its back is bare and relaxed. Its cell has 154 atoms.", "method": "Plane-wave PAW DFT, with a dipole correction, a 2×2 k-mesh and 0.03 eV of Gaussian smearing, from which the energies are extrapolated to none. r²SCAN+rVV10 (cutoff 570 eV) chose the structures. PBEsol (510 eV) and rev-vdW-DF2 (510 eV) relaxed those again wherever they give a value, with no wider search. All are on r²SCAN+rVV10's lattice. HSE06+D3(BJ) (510 eV) gives single points on r²SCAN+rVV10's structures. In the DFT code each final energy had a search for lower electronic states with collinear spins, which doesn't try every magnetic order. There is no spin–orbit, zero-point or thermal term, and no vibrations were calculated. The free atom is in each method's lowest state, which needn't be the real atom's.", "search": "The learned potentials PET-MAD-S v1.6.0 and PET-OMat-S v1.0.0 (with D3) and a third one relaxed 350 random, grown and altered starts, and any that split or came within 4.3 Å of its periodic image was dropped. r²SCAN+rVV10 at 450 eV on a 1×1 k-mesh shifted off Γ began to relax 16 of their low structures, and went on with 8, of which 4 had the full settings. A potential also chose some of the relaxations' steps, but every structure here ends on DFT's own forces (at most 0.06 eV/Å, or 0.08 in the other relaxed methods).", "definitions": "A cluster is heaped if an atom sits on top of others, or stands over 1.2 Å above one and clearly further from the slab, so an upright one counts. Any other is called flat, and can be tilted, puckered or even three-dimensional. Either may be a saddle. One under which a bond of the slab has parted counts apart, as reacted. Reactions, alloying and defects weren't searched for. But for their difference, the energies are of the lower of flat and heaped, and a positive binding is a gain.", "known_errors": "This method missed our own marks against measurements. In r²SCAN+rVV10, dimers' binding on metals had a median error of 47% (0.09 eV; always guessing the measured median gives 34%), too strong in 6 of 14, with the right sign in 10 of 11 changes over 0.1 eV. Lone atoms' binding, nearly all on metals, had a median error of 26% (0.53 eV; always guessing the measured median gives 15%), too strong in 21 of 26, with the right sign in 48 of 62 changes over 0.1 eV. Whether the flat cluster of six is the lower gave the observed wetting in 50 of 59 pairs, and wrongly said 'wets' in 9 and 'does not wet' in 0, while guessing that metals alone are wetted gets 50. No nitride, silica or passivated face was among these. A search of twice the effort from another seed, on 25 random pairs of this sort, ended over 0.1 eV lower for 8 of 129 structures and as much higher for 1 (by at most 1.2 eV, or 11% of that one's binding against free atoms). It found 6 forms that the first hadn't, and missed 3. With a denser mesh (and a metal one layer thicker) or a wider sheet, the binding per atom of 12 clusters of four against free atoms moved by at most 0.09 eV (2%). Heaped less flat moved by at most 0.11 eV (10% of its mean size), but for one case whose new search missed the lowest heap, by 2.0 eV.", "doubts": ["Some of these results are doubtful; see the notes after them."], "note": "Its flat form's atoms differ in height by 0.8 Å, so that form isn't a level layer.", "energies_eV": {"heaped less flat, for the whole cluster (positive if flat is lower)": {"r²SCAN+rVV10": -0.02, "PBEsol": 0.07, "rev-vdW-DF2": 0.05, "HSE06+D3(BJ)": 0.02}, "binding per atom, against lone adatoms": {"r²SCAN+rVV10": -0.03, "PBEsol": 0.03, "rev-vdW-DF2": -0.05, "HSE06+D3(BJ)": -0.02}, "binding of the last atom, against a lone adatom": {"r²SCAN+rVV10": -0.06, "PBEsol": 0.07, "rev-vdW-DF2": -0.1, "HSE06+D3(BJ)": -0.03}, "energy per atom over the bulk metal": {"r²SCAN+rVV10": 1.32, "PBEsol": 1.27, "rev-vdW-DF2": 1.01}, "binding per atom, against free atoms": {"r²SCAN+rVV10": 0.5, "PBEsol": 0.45, "rev-vdW-DF2": 0.36, "HSE06+D3(BJ)": 0.57}}, "agreement_on_the_sign": {"heaped less flat, for the whole cluster (positive if flat is lower)": "too close to tell, as a value is within 0.05 eV of zero", "binding per atom, against lone adatoms": "too close to tell, as a value is within 0.04 eV of zero"}, "structures_in_r²SCAN+rVV10": {"surface_cell_ang": [[12.58, 0.0], [-6.29, 10.89]], "flat": {"shape": "a line", "raised_atoms": 0, "distances_between_neighbours_ang": [3.3], "each_atom's_nearest_in_the_slab_ang": ["O 2.17, O 2.37", "O 2.76, H 2.81, H 2.91, H 3.01"], "heights_over_the_clean_slab's_highest_atom_but_H_ang": [1.89, 2.7], "largest_move_of_a_slab_atom_but_H_ang": 0.14, "bader_charge_e": 0.39, "atoms'_Hirshfeld_moments_muB": [0.0, 0.0], "moment_of_the_cell_muB": 0.0, "highest_filled_and_lowest_empty_level_on_the_mesh_from_the_vacuum_eV": [-3.47, -2.18], "binding_within_the_cluster_lifted_off_and_frozen_eV": 0.12, "binding_of_that_frozen_cluster_to_the_slab_eV": 0.85, "distance_to_its_periodic_image_ang": 9.7, "atoms_from_its_middle_ang": ["Mg 0.26 -1.58 -0.40", "Mg -0.26 1.58 0.40"], "nearest_slab_atoms_ang": ["O -0.60 -0.84 -2.26", "O 0.92 -2.85 -2.28", "H -1.51 -3.12 -1.41", "H 1.80 -2.44 -2.37", "H -1.40 -0.30 -2.16", "O 0.06 1.78 -2.33", "H -2.40 1.65 -1.42", "H 2.50 -0.89 -2.05", "H -1.35 3.57 -1.42", "O 2.02 -0.09 -2.30", "H 0.79 2.41 -2.29", "O -1.62 -3.27 -2.36", "Al -0.47 -2.33 -3.55", "Al 0.52 0.26 -3.22"]}, "heaped": {"shape": "a line", "raised_atoms": 1, "distances_between_neighbours_ang": [3.32], "each_atom's_nearest_in_the_slab_ang": ["H 2.76", "O 2.17, O 2.21, H 2.30, O 2.32, H 2.43"], "heights_over_the_clean_slab's_highest_atom_but_H_ang": [3.23, 1.65], "largest_move_of_a_slab_atom_but_H_ang": 0.16, "bader_charge_e": 0.38, "atoms'_Hirshfeld_moments_muB": [0.0, 0.0], "moment_of_the_cell_muB": 0.0, "highest_filled_and_lowest_empty_level_on_the_mesh_from_the_vacuum_eV": [-3.28, -2.11], "binding_within_the_cluster_lifted_off_and_frozen_eV": 0.13, "binding_of_that_frozen_cluster_to_the_slab_eV": 0.87, "distance_to_its_periodic_image_ang": 10.0, "atoms_from_its_middle_ang": ["Mg -1.38 -0.48 0.79", "Mg 1.38 0.48 -0.79"], "nearest_slab_atoms_ang": ["O 2.40 1.50 -2.41", "O 1.75 -1.06 -2.33", "H -0.33 1.75 -1.63", "O -0.16 1.16 -2.39", "H 2.29 -1.58 -1.70", "H -2.63 0.23 -1.57", "H -0.49 -0.96 -2.36", "H 3.14 2.12 -2.32", "H 1.09 3.35 -1.57", "Al 2.85 0.00 -3.38", "H 4.53 -0.28 -1.59", "Al 1.03 2.09 -3.69"]}}, "states_in_HSE06+D3(BJ)": {"flat": {"moment_of_the_cell_muB": 0.0, "highest_filled_and_lowest_empty_level_on_the_mesh_from_the_vacuum_eV": [-3.56, -1.98]}, "heaped": {"moment_of_the_cell_muB": 0.0, "highest_filled_and_lowest_empty_level_on_the_mesh_from_the_vacuum_eV": [-3.34, -1.94]}, "clean slab": {"band_edges_from_the_vacuum_on_a_3x3_mesh_through_Gamma_eV": [-6.32, -0.63]}, "D3's_part_of_heaped_less_flat_which_can_jump_with_coordination_eV": 0.06}, "lone_adatom": {"binding_against_the_free_atom_eV": {"r²SCAN+rVV10": 0.52, "PBEsol": 0.42, "rev-vdW-DF2": 0.41, "HSE06+D3(BJ)": 0.58}, "in_r²SCAN+rVV10": {"each_atom's_nearest_in_the_slab_ang": ["O 2.13"], "heights_over_the_clean_slab's_highest_atom_but_H_ang": [2.14], "largest_move_of_a_slab_atom_but_H_ang": 0.06, "bader_charge_e": 0.2, "atoms'_Hirshfeld_moments_muB": [0.0], "moment_of_the_cell_muB": 0.0, "highest_filled_and_lowest_empty_level_on_the_mesh_from_the_vacuum_eV": [-3.97, -1.78]}}, "free_atom's_unpaired_electrons": {"r²SCAN+rVV10": 0.0, "PBEsol": 0.0, "rev-vdW-DF2": 0.0, "HSE06+D3(BJ)": 0.0}, "bulk_metal_cohesive_energy_eV": {"r²SCAN+rVV10": 1.82, "PBEsol": 1.72, "rev-vdW-DF2": 1.37}, "clean_slab_in_r²SCAN+rVV10": {"band_edges_from_the_vacuum_on_a_3x3_mesh_through_Gamma_eV": [-5.57, -0.57]}, "notes_on_the_results": {"doubts": ["The program questioned the state or energy of the lone adatom in HSE06+D3(BJ) (dispersion_reference_change)."]}, "run_times": ["relaxations with a learned potential, and not DFT, 5 runs (155 to 156 atoms): 1 to 17 s each on one shared H100.", "search for a cluster's structures on the learned potential PET-MAD-S v1.6.0, 2 runs (155 to 156 atoms): 459 to 1,316 s each on 8 vCPUs (AMD EPYC, Intel Xeon).", "search for a cluster's structures on the learned potential PET-OMat-S v1.0.0, 2 runs (155 to 156 atoms): 789 to 1,141 s each on 8 vCPUs (AMD EPYC, Intel Xeon).", "r²SCAN+rVV10 points of a first look at a cluster, in the DFT code, 7 runs (155 to 156 atoms): 9 to 20 s each on one H100.", "r²SCAN+rVV10 points of a first look at a cluster (first steps chosen on PET-MAD-S v1.6.0, corrected to them), in the DFT code, 6 runs (155 to 156 atoms): 18 to 44 s each on one H100.", "r²SCAN+rVV10 points of a first look at a cluster (first steps chosen on PET-OMat-S v1.0.0, corrected to them), in the DFT code, 11 runs (155 to 156 atoms): 18 to 24 s each on one H100.", "r²SCAN+rVV10 points that relax a cluster (first steps chosen on PET-MAD-S v1.6.0, corrected to them), in the DFT code, 3 runs (155 to 156 atoms): 24 to 38 s each on one H100.", "r²SCAN+rVV10 points that relax a cluster (first steps chosen on PET-OMat-S v1.0.0, corrected to them), in the DFT code, 4 runs (155 to 156 atoms): 24 to 71 s each on one H100.", "r²SCAN+rVV10 points that relax a cluster, in the DFT code, 5 runs (155 to 156 atoms): 9 to 18 s each on one H100.", "r²SCAN+rVV10 points that relax a cluster, with the search for lower states (first steps chosen on PET-OMat-S v1.0.0, corrected to them), in the DFT code, 2 runs (155 to 156 atoms): 35 to 77 s each on one H100.", "r²SCAN+rVV10 points that relax a cluster, with the search for lower states (first steps chosen on PET-MAD-S v1.6.0, corrected to them), in the DFT code (156 atoms): 77 s on one H100.", "r²SCAN+rVV10 points that relax a cluster, with the search for lower states, in the DFT code, 3 runs (155 to 156 atoms): 30 to 52 s each on one H100.", "PBEsol points that relax a cluster, with the search for lower states (first steps chosen on PET-OMat-S v1.0.0, corrected to them), in the DFT code (156 atoms): 52 s on one H100.", "rev-vdW-DF2 points that relax a cluster, with the search for lower states (first steps chosen on PET-OMat-S v1.0.0, corrected to them), in the DFT code (156 atoms): 46 s on one H100.", "HSE06+D3(BJ) single point of a cluster on its slab, with the search for lower states, in the DFT code, 3 runs (155 to 156 atoms): 49 to 61 s each on one H100.", "r²SCAN+rVV10 single points of a cluster lifted off its slab, with the search for lower states, in the DFT code, 2 runs (2 atoms): 10 s each on one H100.", "PBEsol points that relax a cluster, with the search for lower states, in the DFT code, 2 runs (155 to 156 atoms): 20 to 22 s each on one H100.", "rev-vdW-DF2 points that relax a cluster, with the search for lower states, in the DFT code, 2 runs (155 to 156 atoms): 28 s each on one H100.", "r²SCAN+rVV10 relaxation of a clean slab (154 atoms): 156 s on 16 vCPUs (AMD EPYC).", "test of whether clusters break a slab's bonds, on the learned potential PET-MAD-S v1.6.0 (158 atoms): 464 s on 4 vCPUs (AMD EPYC).", "test of whether clusters break a slab's bonds, on the learned potential PET-OMat-S v1.0.0 (158 atoms): 274 s on 4 vCPUs (Intel Xeon).", "drawing of a cluster's random starts, 14 runs (155 to 160 atoms): 3 to 5 s each on 4 vCPUs (AMD EPYC).", "PBEsol relaxation of a clean slab, 2 runs (154 atoms): 37 to 89 s each on 16 vCPUs (AMD EPYC).", "rev-vdW-DF2 relaxation of a clean slab, 2 runs (154 atoms): 47 to 117 s each on 16 vCPUs (AMD EPYC).", "r²SCAN+rVV10 single point of a clean slab, with the search for lower states, in the DFT code (154 atoms): 119 s on 16 vCPUs (AMD EPYC).", "r²SCAN+rVV10 states of a free atom in the DFT code (1 atoms): 65 s on 8 vCPUs (AMD EPYC).", "r²SCAN+rVV10 relaxation of a bulk metal in the DFT code (2 atoms): 13 s on 8 vCPUs (AMD EPYC).", "r²SCAN+rVV10 single point of a clean slab, for its band edges, in the DFT code (154 atoms): 10 s on one H200.", "PBEsol single point of a clean slab, with the search for lower states, in the DFT code (154 atoms): 77 s on 16 vCPUs (AMD EPYC).", "PBEsol states of a free atom in the DFT code (1 atoms): 8 s on 8 vCPUs (AMD EPYC).", "PBEsol relaxation of a bulk metal in the DFT code (2 atoms): 9 s on 8 vCPUs (AMD EPYC).", "rev-vdW-DF2 single point of a clean slab, with the search for lower states, in the DFT code (154 atoms): 87 s on 16 vCPUs (AMD EPYC).", "rev-vdW-DF2 states of a free atom in the DFT code (1 atoms): 17 s on 8 vCPUs (AMD EPYC).", "rev-vdW-DF2 relaxation of a bulk metal in the DFT code (2 atoms): 11 s on 8 vCPUs (AMD EPYC).", "HSE06+D3(BJ) single point of a clean slab, with the search for lower states, in the DFT code (154 atoms): 43 s on one H200.", "HSE06+D3(BJ) states of a free atom in the DFT code (1 atoms): 50 s on 8 vCPUs (AMD EPYC 9755).", "HSE06+D3(BJ) single point of a clean slab, for its band edges, in the DFT code (154 atoms): 13 s on one H100."]}